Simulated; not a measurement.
{"material": "P2/c ZnWO₄(010) on Ibam Ba₂ZnAs₂(010)", "family": "junctions of semiconductors and insulators", "design": {"substrate": "Ba2ZnAs2", "film": "ZnWO4", "fit": 1}, "method": "One abrupt interface between two stoichiometric slabs in vacuum, at 0 K, with the film strained to the substrate. Indices are on the axes of each space group's standard setting. Each crystal was relaxed beforehand in r²SCAN+rVV10 in VASP. The learned potential PET-MAD ranked its faces and endings, and with D3 chose the arrangement, and but for magnetic metals and some other magnets set the film's thinning and inner displacements and each slab's far face, which DFT holds as they are. r²SCAN+rVV10 in our DFT code (PAW, 480 eV, dipole correction) relaxed up to 6 Å on each side of the interface, and the same atoms of each slab alone, for up to three pairs of endings. The values are those of the pair with the highest work of separation less the cost of its two cuts, which is the potential's less what the bare slabs gain in DFT. Band edges are those of the unstrained bulk crystals in HSE06, plus any spin–orbit shift from r²SCAN in VASP, lined up by the atoms' potentials in each slab's middle, and followed to the interface along any field there.", "check_against_measurements": {"summary": "The valence offsets were compared with published measurements on 103 pairs, whatever face was measured, and the conduction offsets on 40, many of them derived from measured gaps. They were 0.91 and 0.93 eV off (root mean square). Half of the valence offsets were within 0.38 eV, but 19 missed by over 1 eV, and the worst by 3.9 eV. Sorted afterwards, those with a face that is said to be made neutral by a partly filled plane, or with a warning of a field, did no better than predicting no change, and those with a gap of over 6 eV were about 1.2 eV off. The work and the dipole are unchecked. About a fifth of the library was added after this comparison: most of its magnets, ordered alloys and semimetals, every crystal of over 24 atoms, and those with Pr, Nd or a noble gas.", "properties": {"valence offset": {"bar": "missed, with a mean error in a change of 0.92 eV, against a bar of 0.35 and 1.76 for predicting no change", "least_change_taken_as_resolved": "0.95 eV"}, "conduction offset": {"bar": "missed, with a mean error in a change of 0.70 eV, against a bar of 0.35 and 1.42 for predicting no change", "least_change_taken_as_resolved": "0.95 eV"}}}, "known_limit": "Our DFT code often warns that a k-mesh, which is shifted off Γ, lacks the crystal's symmetry. For 107 bulk crystals with that warning, the HSE06 gaps were within 0.1 eV of VASP's. Its effect on the slabs is untested.", "warnings": ["Nothing tests how far the two crystals would react in time, or whether this interface could be grown. Other faces, endings or oxygen contents can give very different values."], "substrate": {"formula": "Ba2ZnAs2", "space_group": "Ibam", "lattice_lengths_A": [6.881, 13.437, 6.543], "face": "(010)", "cells_in_the_ending": 1, "outer_planes_before_relaxing": "Ba₂, As₂ at 0.4 Å, Zn₂ at 1.9 Å", "on_the_relaxed_bare_face": "each element's outermost atom lies at a depth of 0.0 Å for Ba, 0.4 Å for As and 1.9 Å for Zn", "hse06_gap_eV": 1.12, "r2scan_rvv10_gap_without_spin_orbit_coupling_eV": 0.87, "spin_orbit_coupling_included": true, "bare_ionisation_energy_eV": 2.96, "bare_electron_affinity_eV": 1.84}, "film": {"formula": "ZnWO4", "space_group": "P2/c", "lattice_lengths_A": [4.661, 5.689, 4.908], "face": "(010)", "cells_in_the_ending": 1, "outer_planes_before_relaxing": "O₂, Zn at 0.3 Å, W at 1.1 Å, O₂ at 1.6 Å", "on_the_relaxed_bare_face": "each element's outermost atom lies at a depth of 0.0 Å for O, 0.6 Å for Zn and 1.1 Å for W", "note": "The lattice lengths are the unstrained crystal's, and the bare levels the strained film's.", "hse06_gap_eV": 4.35, "r2scan_rvv10_gap_without_spin_orbit_coupling_eV": 3.26, "spin_orbit_coupling_included": true, "bare_ionisation_energy_eV": 8.37, "bare_electron_affinity_eV": 4.02}, "fit": "2 cells of ZnWO₄(010) on 1 of Ba₂ZnAs₂(010), with [101] along [001], in 45.0 Å² and 136 atoms; the film is strained by +2.5% and −4.0% in the plane and +1.8% along its normal", "values": {"valence_offset_eV": -3.27, "conduction_offset_eV": -0.04, "work_of_separation_J_per_m2": 0.96, "shortest_distance_across_A": 2.49, "interface_dipole_eV": 2.13, "alignment": "between types I and II, as the two conduction edges are nearly level"}, "standard_errors": {}, "definitions": {"valence_offset_eV": "The film's valence edge less the substrate's.", "conduction_offset_eV": "The film's conduction edge less the substrate's.", "work_of_separation_J_per_m2": "The energy to part the interface into two relaxed slabs, with the film still strained.", "shortest_distance_across_A": "The shortest distance between an atom of the substrate and one of the film.", "interface_dipole_eV": "How far joining raises the film's levels against the substrate's, from where a common vacuum level puts them."}, "search": ["the learned potential PET-MAD, with D3's dispersion, relaxed 32 placings, and has a work of separation of 0.97 J/m² for this one", "Ba₂ZnAs₂ ends, before relaxing and in one cell of its face, in Ba₂, As₂ at 0.4 Å, Zn₂ at 1.9 Å", "ZnWO₄ ends, before relaxing and in one cell of its face, in O₂, Zn at 0.3 Å, W at 1.1 Å, O₂ at 1.6 Å"], "other_endings": [], "bonding": "shortest distance across 2.49 Å (Zn–As, the film's atom first); contacts within 1.17 times their covalent radii and 0.7 Å of both atoms' shortest: Zn–As 4.4 per nm² at 2.49–2.81 Å, O–Ba 8.9 per nm² at 2.64–2.73 Å", "structure": {"cell_A": [[6.543, 0.0, 0.0], [0.0, 6.881, 0.0], [0.0, 0.0, 61.44]], "symbols": "Ba Ba As As Zn Zn As As Ba Ba Ba Ba As As Zn Zn As As Ba Ba Ba Ba As As Zn Zn As As Ba Ba Ba Ba As As Zn Zn As As Ba Ba O O Zn W O O O O W Zn O O O O Zn W O O O O W Zn O O O O Zn W O O O O W Zn O O O O Zn W O O O O W Zn O O O O Zn W O O O O W Zn O O O O Zn W O O O O W Zn O O O O Zn W O O O O W Zn O O O O Zn W O O O O W Zn O O", "substrate_atoms": 40, "positions_from_the_learned_potential_A": [[6.54, 5.43, 6.85], [3.27, 1.46, 6.85], [3.27, 4.83, 7.3], [6.54, 2.06, 7.3], [1.64, 3.45, 8.74], [4.91, 3.45, 8.74], [3.27, 2.05, 10.13], [6.54, 4.84, 10.13], [6.54, 1.34, 10.59], [3.27, 5.55, 10.59], [3.27, 2.1, 13.53], [0.0, 4.78, 13.53], [6.54, 1.39, 13.96], [3.27, 5.5, 13.96], [4.91, 6.88, 15.4], [1.64, 6.88, 15.4], [0.0, 5.5, 16.85], [3.27, 1.39, 16.85], [3.27, 4.78, 17.27], [6.54, 2.1, 17.27], [0.0, 5.54, 20.25], [3.27, 1.34, 20.25], [3.27, 4.83, 20.67], [6.54, 2.06, 20.67], [1.64, 3.44, 22.12], [4.91, 3.44, 22.12], [3.27, 2.06, 23.57], [0.0, 4.83, 23.57], [6.54, 1.34, 23.99], [3.27, 5.54, 23.99], [3.27, 2.13, 26.94], [0.0, 4.84, 26.96], [0.01, 1.42, 27.37], [3.28, 5.6, 27.32], [4.9, 0.1, 28.84], [1.66, 0.08, 28.84], [6.54, 5.54, 30.17], [3.28, 1.36, 30.27], [3.29, 4.77, 30.57], [0.02, 2.12, 30.75], [3.16, 2.77, 54.59], [0.33, 3.13, 54.59], [1.75, 6.39, 53.98], [1.75, 2.95, 53.53], [1.48, 1.16, 52.98], [5.29, 1.3, 52.98], [0.4, 3.03, 51.81], [3.09, 2.87, 51.81], [0.11, 1.23, 51.31], [0.11, 4.67, 50.64], [5.29, 1.56, 50.21], [1.48, 0.91, 50.21], [3.1, 2.64, 48.8], [0.39, 3.27, 48.81], [1.75, 6.39, 48.41], [1.75, 2.95, 47.68], [1.44, 1.14, 47.21], [5.32, 1.32, 47.21], [0.41, 3.04, 46.02], [3.08, 2.86, 46.02], [0.11, 1.23, 45.55], [0.11, 4.67, 44.82], [5.3, 1.55, 44.43], [1.47, 0.92, 44.43], [3.1, 2.64, 43.01], [0.39, 3.27, 43.02], [1.75, 6.39, 42.62], [1.75, 2.95, 41.89], [1.44, 1.14, 41.43], [5.32, 1.32, 41.42], [0.41, 3.04, 40.24], [3.08, 2.86, 40.23], [0.11, 1.23, 39.77], [0.11, 4.67, 39.03], [5.3, 1.55, 38.64], [1.47, 0.92, 38.64], [3.1, 2.63, 37.23], [0.38, 3.3, 37.25], [1.75, 6.42, 36.88], [1.74, 2.97, 36.14], [1.4, 1.16, 35.68], [5.28, 1.35, 35.68], [0.36, 3.12, 34.54], [3.05, 2.85, 34.42], [0.01, 1.39, 34.11], [0.0, 5.43, 32.65], [5.21, 1.62, 32.92], [1.32, 1.1, 32.87], [6.43, 6.21, 54.59], [3.61, 6.57, 54.59], [5.02, 2.95, 53.98], [5.02, 6.39, 53.53], [4.75, 4.6, 52.98], [2.02, 4.74, 52.98], [3.67, 6.47, 51.81], [6.36, 6.31, 51.81], [3.38, 4.67, 51.31], [3.38, 1.23, 50.64], [2.02, 5.0, 50.21], [4.75, 4.35, 50.21], [6.38, 6.08, 48.8], [3.67, 6.71, 48.81], [5.02, 2.95, 48.41], [5.02, 6.39, 47.68], [4.72, 4.58, 47.21], [2.05, 4.76, 47.21], [3.68, 6.49, 46.02], [6.35, 6.3, 46.02], [3.38, 4.67, 45.55], [3.38, 1.23, 44.82], [2.03, 4.99, 44.43], [4.74, 4.36, 44.43], [6.38, 6.08, 43.01], [3.67, 6.71, 43.02], [5.02, 2.95, 42.62], [5.02, 6.39, 41.89], [4.72, 4.58, 41.43], [2.05, 4.76, 41.42], [3.68, 6.49, 40.24], [6.35, 6.3, 40.23], [3.38, 4.67, 39.77], [3.38, 1.23, 39.03], [2.03, 4.99, 38.64], [4.74, 4.36, 38.64], [6.37, 6.06, 37.18], [3.67, 6.7, 37.18], [5.01, 2.96, 36.93], [5.02, 6.36, 36.07], [4.68, 4.57, 35.62], [2.06, 4.78, 35.66], [3.61, 6.5, 34.37], [6.29, 6.36, 34.38], [3.33, 4.67, 34.01], [3.28, 1.22, 33.09], [1.96, 4.86, 32.84], [4.68, 4.47, 32.81]], "relaxed_positions_A": [[6.54, 5.43, 6.85], [3.27, 1.46, 6.85], [3.27, 4.83, 7.3], [6.54, 2.06, 7.3], [1.64, 3.45, 8.74], [4.91, 3.45, 8.74], [3.27, 2.05, 10.13], [6.54, 4.84, 10.13], [6.54, 1.34, 10.59], [3.27, 5.55, 10.59], [3.27, 2.1, 13.53], [0.0, 4.78, 13.53], [6.54, 1.39, 13.96], [3.27, 5.5, 13.96], [4.91, 6.88, 15.4], [1.64, 6.88, 15.4], [0.0, 5.5, 16.85], [3.27, 1.39, 16.85], [3.27, 4.78, 17.27], [6.54, 2.1, 17.27], [0.0, 5.54, 20.25], [3.27, 1.34, 20.25], [3.27, 4.83, 20.67], [6.54, 2.06, 20.67], [1.64, 3.44, 22.12], [4.91, 3.44, 22.12], [3.27, 2.06, 23.57], [0.0, 4.83, 23.57], [6.54, 1.34, 23.99], [3.27, 5.54, 23.99], [3.28, 2.12, 26.96], [0.01, 4.84, 26.96], [0.01, 1.42, 27.39], [3.27, 5.56, 27.33], [4.9, 0.07, 28.83], [1.66, 0.06, 28.84], [6.54, 5.51, 30.2], [3.29, 1.35, 30.29], [3.29, 4.76, 30.57], [0.02, 2.11, 30.73], [3.16, 2.76, 54.62], [0.33, 3.13, 54.62], [1.74, 6.38, 54.01], [1.74, 2.94, 53.56], [1.48, 1.15, 53.02], [5.29, 1.3, 53.01], [0.4, 3.02, 51.85], [3.09, 2.87, 51.84], [0.11, 1.22, 51.34], [0.11, 4.66, 50.67], [5.29, 1.55, 50.24], [1.48, 0.9, 50.24], [3.1, 2.63, 48.84], [0.39, 3.26, 48.84], [1.75, 6.38, 48.44], [1.75, 2.94, 47.71], [1.44, 1.13, 47.25], [5.32, 1.32, 47.24], [0.41, 3.04, 46.06], [3.08, 2.85, 46.05], [0.11, 1.22, 45.59], [0.11, 4.66, 44.85], [5.3, 1.54, 44.46], [1.47, 0.91, 44.46], [3.1, 2.63, 43.05], [0.39, 3.26, 43.05], [1.75, 6.38, 42.66], [1.75, 2.94, 41.92], [1.44, 1.13, 41.46], [5.32, 1.32, 41.45], [0.41, 3.04, 40.27], [3.08, 2.85, 40.26], [0.11, 1.22, 39.8], [0.11, 4.66, 39.06], [5.3, 1.54, 38.67], [1.47, 0.91, 38.67], [3.1, 2.62, 37.28], [0.38, 3.28, 37.3], [1.74, 6.4, 36.86], [1.73, 2.96, 36.18], [1.41, 1.15, 35.71], [5.28, 1.34, 35.72], [0.36, 3.1, 34.59], [3.05, 2.84, 34.47], [0.01, 1.38, 34.12], [-0.01, 5.41, 32.69], [5.22, 1.62, 32.95], [1.33, 1.11, 32.9], [6.43, 6.2, 54.62], [3.6, 6.57, 54.62], [5.02, 2.94, 54.01], [5.02, 6.38, 53.56], [4.75, 4.59, 53.02], [2.01, 4.74, 53.01], [3.67, 6.46, 51.85], [6.36, 6.31, 51.84], [3.38, 4.66, 51.34], [3.38, 1.22, 50.67], [2.02, 4.99, 50.24], [4.75, 4.34, 50.24], [6.37, 6.07, 48.84], [3.66, 6.7, 48.84], [5.02, 2.94, 48.44], [5.02, 6.38, 47.71], [4.71, 4.57, 47.25], [2.05, 4.76, 47.24], [3.68, 6.48, 46.06], [6.35, 6.29, 46.05], [3.38, 4.66, 45.59], [3.38, 1.22, 44.85], [2.03, 4.98, 44.46], [4.74, 4.35, 44.46], [6.37, 6.07, 43.05], [3.66, 6.7, 43.05], [5.02, 2.94, 42.66], [5.02, 6.38, 41.92], [4.71, 4.57, 41.46], [2.05, 4.76, 41.45], [3.68, 6.48, 40.27], [6.35, 6.29, 40.26], [3.38, 4.66, 39.8], [3.38, 1.22, 39.06], [2.03, 4.98, 38.67], [4.74, 4.35, 38.67], [6.37, 6.06, 37.23], [3.66, 6.69, 37.23], [5.01, 2.97, 36.9], [5.01, 6.36, 36.11], [4.68, 4.57, 35.66], [2.06, 4.76, 35.71], [3.61, 6.49, 34.43], [6.3, 6.35, 34.43], [3.32, 4.66, 34.03], [3.29, 1.2, 33.1], [1.95, 4.85, 32.87], [4.66, 4.46, 32.85]], "largest_force_eV_per_A": 0.023}, "run_times": ["structure search with the learned potential PET-MAD and D3 (136 atoms): 477 s on 16 vCPUs (AMD EPYC).", "r²SCAN+rVV10 potentials and edges of a bulk crystal in our DFT code, 2 runs (10 to 12 atoms): 11 s each on 16 vCPUs (AMD EPYC, Intel Xeon).", "HSE06 band edges of a bulk crystal in our DFT code, 2 runs (10 to 12 atoms): 9 to 13 s each on 16 vCPUs (AMD EPYC).", "r²SCAN+rVV10 relaxation of a slab in our DFT code, 3 runs (40 to 136 atoms): 58 to 402 s each on 16 vCPUs (AMD EPYC, Intel Xeon).", "r²SCAN+rVV10 single point of a slab in our DFT code, 3 runs (40 to 136 atoms): 38 to 244 s each on 16 vCPUs (AMD EPYC)."]}